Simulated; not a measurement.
{"formula": "MnTi3Te6", "space_group": "R-3", "property": "Bader charges", "method": {"name": "r²SCAN, with Bader's analysis of the density", "program": "our DFT code", "known_error": "In our tests on over 100 crystals, our DFT code's and VASP's mean charges of an element differed by 0.01 e in the median, and by about 0.3 e at most, in perchlorates, where our DFT code's match a calculation with all the electrons."}, "notes": ["A Bader charge is not an oxidation state: in a salt it's usually smaller, and in an alloy it also counts how the atoms share the space.", "Our own script averages the atoms' charges, and gives any maximum of the density on a bond between two like atoms of a non-metal or metalloid to those atoms.", "Electrons between the atoms, as in an electride, count as an atom's unless the density has a maximum there.", "The values leave out spin–orbit coupling.", "The remaining notes are on the crystal's structure and ground state.", "r²SCAN can give a metal moments that are too large, or that the real one lacks, and can choose the wrong order."], "structure": {"cell": {"a": 6.757, "c": 19.959}, "sites": [["Mn", "3a", 0, 0, 0], ["Ti", "3b", 0, 0, 0.5], ["Ti", "6c", 0, 0, 0.1646], ["Te", "18f", 0.0011, 0.3406, 0.9166]], "relaxed_in": "r²SCAN", "starting_structure": "a guess, made by putting other elements into a known structure and scaling its cell"}, "values": {"mean_charges_e": {"Mn": 0.96, "Ti": 1.46, "Te": -0.89}, "mean_basin_volumes_Å3": {"Mn": 13.2, "Ti": 11.4, "Te": 36.0}}, "ground_state": {"method": "r²SCAN", "program": "our DFT code", "energy_above_hull_meV_per_atom": 12, "magnetic_order": "ferrimagnetic"}, "run_times": {"this_property": ["Our DFT code, r²SCAN single point with Bader charges (10 atoms, 8×8×8 k-mesh, spin-polarised): 44 s on 16 vCPUs (AMD EPYC)."]}}